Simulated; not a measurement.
{"series": "Rh clusters on bare tetragonal W₂N(001), of the β-Mo₂N type", "what_changes": "the number of atoms", "about": "These values are gathered from the members' own records, and the series may have further members that aren't given here. A pair of members is compared in the methods that have both. The methods disagree on it if two put it in opposite orders, each by more than any stated margin, and it's otherwise too close to tell if one is within that margin. Signs are counted likewise. A percentage is null where the mean size is within the margin. Agreement between methods doesn't show that they're right.", "quantities": [{"quantity": "energy per atom over the bulk metal, in eV", "methods_and_checks": ["Slab DFT in our DFT code, on the lowest flat and heaped clusters that a search with learned potentials and DFT found. Each semilocal method relaxed those, and any hybrid's or VASP's values are single points. A positive binding is a gain. One that breaks or much stretches a bond of the slab counts as reacted, and is used only where no other was found, or where most clusters react. A cluster is heaped if an atom sits on top of others, or stands over 1.2 Å above one and clearly further from the slab, so an upright one counts. Any other is called flat, and can be tilted, puckered or even three-dimensional. Either may be a saddle. This method missed our own marks against measurements. In r²SCAN+rVV10, dimers' binding on metals had a median error of 47% (0.09 eV; always guessing the measured median gives 34%), too strong in 6 of 14, with the right sign in 10 of 11 changes over 0.1 eV. Lone atoms' binding, nearly all on metals, had a median error of 26% (0.53 eV; always guessing the measured median gives 15%), too strong in 21 of 26, with the right sign in 48 of 62 changes over 0.1 eV. Whether the flat cluster of six is the lower gave the observed wetting in 50 of 59 pairs, and wrongly said 'wets' in 9 and 'does not wet' in 0, while guessing that metals alone are wetted gets 50. No nitride, silica or passivated face was among these. The search can miss a form's lowest cluster, and the slab, its mesh or a sheet's cell can be too small. A search of twice the effort from another seed, on 25 random pairs whose surface mostly stays intact, ended over 0.1 eV lower for 8 of 129 structures and as much higher for 1 (by at most 1.2 eV, or 11% of that one's binding against free atoms). It found 6 forms that the first hadn't, and missed 3. With a denser mesh (and a metal one layer thicker) or a wider sheet, the binding per atom of 12 clusters of four against free atoms moved by at most 0.09 eV (2%). Heaped less flat moved by at most 0.11 eV (10% of its mean size), but for one case whose new search missed the lowest heap, by 2.0 eV."], "members": [{"member": "2 atoms", "note": "The surface reacts, and a lower structure may well have been missed.", "PBEsol": -0.18, "r²SCAN+rVV10": -0.3, "RPBE": -0.37}, {"member": "3 atoms", "note": "The surface reacts, and a lower structure may well have been missed.", "PBEsol": -0.2, "r²SCAN+rVV10": -0.34, "RPBE": -0.43}], "agreement": {"margin": 0.04, "all methods": {"on_each_member's_sign": {"agree": 2, "disagree": 0}, "on_each_pair's_order": {"agree": 0, "disagree": 0, "too_close_to_tell": 1}}, "r²SCAN+rVV10 against PBEsol": {"on_each_member's_sign": {"agree": 2, "disagree": 0}, "on_each_pair's_order": {"agree": 0, "disagree": 0, "too_close_to_tell": 1}, "mean_difference": -0.13, "mean_absolute_difference_as_percent_of_the_mean_size": 68.4, "mean_absolute_difference_in_changes_between_members_as_percent_of_their_mean_size": null}, "RPBE against PBEsol": {"on_each_member's_sign": {"agree": 2, "disagree": 0}, "on_each_pair's_order": {"agree": 0, "disagree": 0, "too_close_to_tell": 1}, "mean_difference": -0.21, "mean_absolute_difference_as_percent_of_the_mean_size": 110.5, "mean_absolute_difference_in_changes_between_members_as_percent_of_their_mean_size": null}}}]}